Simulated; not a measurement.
{"series": "Reactions of Ru(C2H5)Cp(CO)2 in the gas: abstraction at C–H", "what_changes": "the other molecule", "about": "These values are gathered from the members' own records, and the series may have further members that aren't given here. A pair of members is compared in the methods that have both. The methods disagree on it if two put it in opposite orders, each by more than any stated margin, and it's otherwise too close to tell if one is within that margin. Signs are counted likewise. A percentage is null where the mean size is within the margin. Agreement between methods doesn't show that they're right.", "quantities": [{"quantity": "the reaction's enthalpy at 298 K, in kJ/mol", "methods_and_checks": ["Single points in def2-TZVPD in PySCF, on ωB97X-D3(BJ) structures (or in a few cases ωB97X-V's) that the learned potential OrbMol-v2 proposed, with harmonic thermal terms. Each is one reaction of free molecules in the gas, which was listed by rule, and the pair may react faster in another way. Against measurements on small molecules, ωB97M-V missed three of our five marks. Its reaction enthalpies are off by 7 kJ/mol on average (8%) in 27 cases with no transition metal, which passed, and by 20 (24%) in 14 with one, which missed. Its 16 rates of abstraction are off threefold on average, which passed. Its 12 other rates are off twentyfold, and their changes between like cases by 106%, which missed. The worst are its only two of transition metals: Ti(NMe2)4 with NH3 is ten million times too slow, for no known reason, and Fe(CO)4 with H2, which changes spin, 20,000 times too fast. Its 20 activation energies are off by 7 kJ/mol (42%), which missed. In that order CCSD(T), which lacks that Ti case, is off by 6%, 16%, elevenfold, eightfold and 21%. Four more cases have no calculated rate. Nearly all the rates are of silanes and germanes, and none is of Mo, W, Ru, Rh or Ir, nor of an exchange between centres, a silylation, an addition to an oxo or a transfer of O."], "members": [{"member": "Ru(C2H5)Cp(CO)2 + Br → Ru(C2H4)Cp(CO)2 + HBr (Cp is cyclopentadienyl, C5H5)", "ωB97M-V": 24.7, "PW6B95-D3(BJ)": 10.2, "PBE0-D3(BJ)": 10.0, "r²SCAN-D4": -5.6}, {"member": "Ru(C2H5)Cp(CO)2 + Br → Ru(CH3CH)Cp(CO)2 + HBr (Cp is cyclopentadienyl, C5H5)", "ωB97M-V": 45.8, "PW6B95-D3(BJ)": 37.7, "PBE0-D3(BJ)": 30.7, "r²SCAN-D4": 17.4}, {"member": "Ru(C2H5)Cp(CO)2 + CH3 → Ru(C2H4)Cp(CO)2 + CH4 (Cp is cyclopentadienyl, C5H5)", "ωB97M-V": -55.9, "PW6B95-D3(BJ)": -67.4, "PBE0-D3(BJ)": -58.7, "r²SCAN-D4": -60.5}, {"member": "Ru(C2H5)Cp(CO)2 + CH3 → Ru(CH3CH)Cp(CO)2 + CH4 (Cp is cyclopentadienyl, C5H5)", "ωB97M-V": -34.7, "PW6B95-D3(BJ)": -39.9, "PBE0-D3(BJ)": -38.1, "r²SCAN-D4": -37.5}, {"member": "Ru(C2H5)Cp(CO)2 + Cl → Ru(C2H4)Cp(CO)2 + HCl (Cp is cyclopentadienyl, C5H5)", "ωB97M-V": -48.3, "PW6B95-D3(BJ)": -56.9, "PBE0-D3(BJ)": -55.3, "r²SCAN-D4": -68.6}, {"member": "Ru(C2H5)Cp(CO)2 + Cl → Ru(CH3CH)Cp(CO)2 + HCl (Cp is cyclopentadienyl, C5H5)", "ωB97M-V": -27.2, "PW6B95-D3(BJ)": -29.4, "PBE0-D3(BJ)": -34.6, "r²SCAN-D4": -45.7}, {"member": "Ru(C2H5)Cp(CO)2 + F → Ru(C2H4)Cp(CO)2 + HF (Cp is cyclopentadienyl, C5H5)", "ωB97M-V": -177.7, "PW6B95-D3(BJ)": -186.6, "PBE0-D3(BJ)": -181.3, "r²SCAN-D4": -195.8}, {"member": "Ru(C2H5)Cp(CO)2 + F → Ru(CH3CH)Cp(CO)2 + HF (Cp is cyclopentadienyl, C5H5)", "ωB97M-V": -156.6, "PW6B95-D3(BJ)": -159.1, "PBE0-D3(BJ)": -160.6, "r²SCAN-D4": -172.9}, {"member": "Ru(C2H5)Cp(CO)2 + H → Ru(C2H4)Cp(CO)2 + H2 (Cp is cyclopentadienyl, C5H5)", "ωB97M-V": -48.3, "PW6B95-D3(BJ)": -59.2, "PBE0-D3(BJ)": -47.6, "r²SCAN-D4": -69.3}, {"member": "Ru(C2H5)Cp(CO)2 + H → Ru(CH3CH)Cp(CO)2 + H2 (Cp is cyclopentadienyl, C5H5)", "ωB97M-V": -27.1, "PW6B95-D3(BJ)": -31.7, "PBE0-D3(BJ)": -27.0, "r²SCAN-D4": -46.4}, {"member": "Ru(C2H5)Cp(CO)2 + NH2 → Ru(C2H4)Cp(CO)2 + NH3 (Cp is cyclopentadienyl, C5H5)", "ωB97M-V": -64.2, "PW6B95-D3(BJ)": -72.5, "PBE0-D3(BJ)": -67.2, "r²SCAN-D4": -70.7}, {"member": "Ru(C2H5)Cp(CO)2 + NH2 → Ru(CH3CH)Cp(CO)2 + NH3 (Cp is cyclopentadienyl, C5H5)", "ωB97M-V": -43.1, "PW6B95-D3(BJ)": -44.9, "PBE0-D3(BJ)": -46.6, "r²SCAN-D4": -47.7}, {"member": "Ru(C2H5)Cp(CO)2 + O → Ru(C2H4)Cp(CO)2 + OH (Cp is cyclopentadienyl, C5H5) (O as a triplet)", "ωB97M-V": -46.9, "PW6B95-D3(BJ)": -54.2, "PBE0-D3(BJ)": -55.2, "r²SCAN-D4": -75.4}, {"member": "Ru(C2H5)Cp(CO)2 + O → Ru(CH3CH)Cp(CO)2 + OH (Cp is cyclopentadienyl, C5H5) (O as a triplet)", "ωB97M-V": -25.7, "PW6B95-D3(BJ)": -26.7, "PBE0-D3(BJ)": -34.5, "r²SCAN-D4": -52.5}, {"member": "Ru(C2H5)Cp(CO)2 + OH → Ru(C2H4)Cp(CO)2 + H2O (Cp is cyclopentadienyl, C5H5)", "note": "Its own record has doubts.", "ωB97M-V": -106.8, "PW6B95-D3(BJ)": -114.6, "PBE0-D3(BJ)": -110.5, "r²SCAN-D4": -118.9}, {"member": "Ru(C2H5)Cp(CO)2 + OH → Ru(CH3CH)Cp(CO)2 + H2O (Cp is cyclopentadienyl, C5H5)", "ωB97M-V": -85.6, "PW6B95-D3(BJ)": -87.1, "PBE0-D3(BJ)": -89.8, "r²SCAN-D4": -96.0}], "agreement": {"margin": 4.0, "all methods": {"on_each_member's_sign": {"agree": 15, "disagree": 1}, "on_each_pair's_order": {"agree": 100, "disagree": 10, "too_close_to_tell": 10}}, "PW6B95-D3(BJ) against ωB97M-V": {"on_each_member's_sign": {"agree": 16, "disagree": 0}, "on_each_pair's_order": {"agree": 113, "disagree": 0, "too_close_to_tell": 7}, "mean_difference": -6.54, "mean_absolute_difference_as_percent_of_the_mean_size": 10.3, "mean_absolute_difference_in_changes_between_members_as_percent_of_their_mean_size": 7.5}, "PBE0-D3(BJ) against ωB97M-V": {"on_each_member's_sign": {"agree": 16, "disagree": 0}, "on_each_pair's_order": {"agree": 108, "disagree": 0, "too_close_to_tell": 12}, "mean_difference": -5.54, "mean_absolute_difference_as_percent_of_the_mean_size": 8.9, "mean_absolute_difference_in_changes_between_members_as_percent_of_their_mean_size": 7.9}, "r²SCAN-D4 against ωB97M-V": {"on_each_member's_sign": {"agree": 15, "disagree": 1}, "on_each_pair's_order": {"agree": 101, "disagree": 8, "too_close_to_tell": 11}, "mean_difference": -16.8, "mean_absolute_difference_as_percent_of_the_mean_size": 26.4, "mean_absolute_difference_in_changes_between_members_as_percent_of_their_mean_size": 17.2}}}, {"quantity": "the enthalpy of the fastest path's highest saddle over the free reactants at 298 K, in kJ/mol", "methods_and_checks": ["Single points in def2-TZVPD in PySCF, on ωB97X-D3(BJ) structures (or in a few cases ωB97X-V's) that the learned potential OrbMol-v2 proposed, with harmonic thermal terms. Each is one reaction of free molecules in the gas, which was listed by rule, and the pair may react faster in another way. Against measurements on small molecules, ωB97M-V missed three of our five marks. Its reaction enthalpies are off by 7 kJ/mol on average (8%) in 27 cases with no transition metal, which passed, and by 20 (24%) in 14 with one, which missed. Its 16 rates of abstraction are off threefold on average, which passed. Its 12 other rates are off twentyfold, and their changes between like cases by 106%, which missed. The worst are its only two of transition metals: Ti(NMe2)4 with NH3 is ten million times too slow, for no known reason, and Fe(CO)4 with H2, which changes spin, 20,000 times too fast. Its 20 activation energies are off by 7 kJ/mol (42%), which missed. In that order CCSD(T), which lacks that Ti case, is off by 6%, 16%, elevenfold, eightfold and 21%. Four more cases have no calculated rate. Nearly all the rates are of silanes and germanes, and none is of Mo, W, Ru, Rh or Ir, nor of an exchange between centres, a silylation, an addition to an oxo or a transfer of O."], "members": [{"member": "Ru(C2H5)Cp(CO)2 + CH3 → Ru(C2H4)Cp(CO)2 + CH4 (Cp is cyclopentadienyl, C5H5)", "ωB97M-V": 42.8, "PW6B95-D3(BJ)": 30.3, "PBE0-D3(BJ)": 25.4, "r²SCAN-D4": 23.8}, {"member": "Ru(C2H5)Cp(CO)2 + CH3 → Ru(CH3CH)Cp(CO)2 + CH4 (Cp is cyclopentadienyl, C5H5)", "ωB97M-V": 35.8, "PW6B95-D3(BJ)": 26.2, "PBE0-D3(BJ)": 21.1, "r²SCAN-D4": 21.1}, {"member": "Ru(C2H5)Cp(CO)2 + H → Ru(C2H4)Cp(CO)2 + H2 (Cp is cyclopentadienyl, C5H5)", "ωB97M-V": 21.3, "PW6B95-D3(BJ)": 10.5, "PBE0-D3(BJ)": 6.8, "r²SCAN-D4": -10.5}, {"member": "Ru(C2H5)Cp(CO)2 + H → Ru(CH3CH)Cp(CO)2 + H2 (Cp is cyclopentadienyl, C5H5)", "ωB97M-V": 13.3, "PW6B95-D3(BJ)": 5.9, "PBE0-D3(BJ)": 1.1, "r²SCAN-D4": -14.6}, {"member": "Ru(C2H5)Cp(CO)2 + NH2 → Ru(C2H4)Cp(CO)2 + NH3 (Cp is cyclopentadienyl, C5H5)", "ωB97M-V": 23.8, "PW6B95-D3(BJ)": 12.1, "PBE0-D3(BJ)": 5.4, "r²SCAN-D4": -2.2}, {"member": "Ru(C2H5)Cp(CO)2 + NH2 → Ru(CH3CH)Cp(CO)2 + NH3 (Cp is cyclopentadienyl, C5H5)", "ωB97M-V": 8.3, "PW6B95-D3(BJ)": -0.5, "PBE0-D3(BJ)": -7.6, "r²SCAN-D4": -14.5}, {"member": "Ru(C2H5)Cp(CO)2 + O → Ru(C2H4)Cp(CO)2 + OH (Cp is cyclopentadienyl, C5H5) (O as a triplet)", "ωB97M-V": 1.9, "PW6B95-D3(BJ)": -9.8, "PBE0-D3(BJ)": -14.7, "r²SCAN-D4": -37.4}, {"member": "Ru(C2H5)Cp(CO)2 + OH → Ru(C2H4)Cp(CO)2 + H2O (Cp is cyclopentadienyl, C5H5)", "note": "Its own record has doubts.", "ωB97M-V": -6.3, "PW6B95-D3(BJ)": -17.5, "PBE0-D3(BJ)": -19.4, "r²SCAN-D4": -31.7}], "agreement": {"margin": 4.0, "all methods": {"on_each_member's_sign": {"agree": 3, "disagree": 3, "too_close_to_tell": 2}, "on_each_pair's_order": {"agree": 23, "disagree": 1, "too_close_to_tell": 4}}, "PW6B95-D3(BJ) against ωB97M-V": {"on_each_member's_sign": {"agree": 6, "disagree": 0, "too_close_to_tell": 2}, "on_each_pair's_order": {"agree": 27, "disagree": 0, "too_close_to_tell": 1}, "mean_difference": -10.5, "mean_absolute_difference_as_percent_of_the_mean_size": 54.5, "mean_absolute_difference_in_changes_between_members_as_percent_of_their_mean_size": 10.0}, "PBE0-D3(BJ) against ωB97M-V": {"on_each_member's_sign": {"agree": 5, "disagree": 1, "too_close_to_tell": 2}, "on_each_pair's_order": {"agree": 27, "disagree": 0, "too_close_to_tell": 1}, "mean_difference": -15.3, "mean_absolute_difference_as_percent_of_the_mean_size": 80.0, "mean_absolute_difference_in_changes_between_members_as_percent_of_their_mean_size": 12.8}, "r²SCAN-D4 against ωB97M-V": {"on_each_member's_sign": {"agree": 3, "disagree": 3, "too_close_to_tell": 2}, "on_each_pair's_order": {"agree": 23, "disagree": 1, "too_close_to_tell": 4}, "mean_difference": -25.9, "mean_absolute_difference_as_percent_of_the_mean_size": 134.8, "mean_absolute_difference_in_changes_between_members_as_percent_of_their_mean_size": 44.4}}}]}